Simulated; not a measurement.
{"material": "amorphous Ge₃₂Si₂₀Sb₅Te₃₁S₁₂", "family": "chalcogenide glasses", "design": {"Ge": 32, "As": 0, "Sb": 5, "Si": 20, "Ga": 0, "chalcogens": {"Te": 72, "S": 28}}, "nominal_atomic_percent": {"Ge": 32, "Si": 20, "Sb": 5, "Te": 30.96, "S": 12.04}, "method": "One small cell of this glass, which a learned potential quenched from the melt. r²SCAN-D3 in the DFT code relaxed the atoms without spin, in a cell whose volume the potential had set, and HSE06 was run on the result. A gap lies between a cell's highest filled and lowest empty levels at Γ. The gap without tail states leaves about four orbitals per hundred atoms out of each band. The formation energy is from the elements' crystals, with no correction. The quench is many orders of magnitude faster than any real melt's, and the glass has no hydrogen or pores, so a deposited film may be denser or lighter. This composition may crystallise or unmix when it is really melted. In tests r²SCAN-D3 lowered the potential's resting cells by 20 to 75 meV/atom, so the potential's structures are approximate.", "check_against_measurements": "None of these values has been checked against measurements.", "atoms_in_the_cell": {"Ge": 25, "S": 9, "Sb": 4, "Si": 16, "Te": 24}, "shows_crystalline_order": false, "formation_energy_ev_per_atom": 0.008, "r2scan_gap_ev": 0.334, "r2scan_gap_without_tail_states_ev": 1.164, "hse06_gap_ev": 0.516, "hse06_gap_without_tail_states_ev": 1.503, "relaxation": {"converged": true, "steps": 15, "energy_change_ev": -1.761, "largest_force_left_ev_per_angstrom": 0.035}, "structure_from_the_learned_potential": {"cubic_cell_side_angstrom": 13.213, "positions_angstrom": {"Ge": [[11.281, 10.552, 6.301], [6.291, 9.194, 10.124], [4.121, 3.311, 9.082], [2.375, 6.451, 11.333], [8.54, 0.004, 11.05], [2.263, 7.137, 3.947], [2.022, 3.754, 0.892], [3.375, 3.7, 5.273], [12.264, 8.56, 5.243], [6.767, 12.144, 7.646], [3.622, 2.985, 2.848], [5.92, 9.102, 4.82], [7.416, 0.92, 9.071], [10.224, 3.344, 11.643], [4.144, 6.019, 5.033], [8.871, 7.527, 5.858], [3.548, 13.19, 9.339], [11.114, 6.526, 6.125], [9.014, 9.792, 6.803], [1.986, 1.881, 8.82], [8.575, 2.84, 7.913], [9.277, 9.83, 12.533], [0.582, 2.092, 10.863], [1.452, 3.107, 6.728], [6.193, 0.952, 3.947]], "S": [[10.934, 6.24, 8.388], [4.85, 6.488, 1.344], [0.873, 5.097, 7.705], [2.366, 2.453, 12.247], [0.178, 0.037, 5.148], [0.832, 5.365, 3.759], [5.548, 1.391, 12.272], [12.87, 5.519, 12.47], [9.796, 4.421, 0.418]], "Sb": [[5.158, 10.634, 12.156], [9.832, 0.934, 1.628], [0.475, 12.815, 0.719], [12.407, 2.363, 5.327]], "Si": [[11.82, 4.613, 0.923], [5.332, 1.456, 10.115], [10.33, 1.014, 12.24], [11.518, 12.357, 4.731], [5.186, 7.449, 6.642], [7.907, 10.391, 8.823], [11.756, 11.357, 10.454], [4.676, 7.763, 8.954], [12.452, 0.142, 11.669], [9.403, 11.145, 10.441], [12.126, 5.805, 2.908], [3.434, 7.939, 1.983], [5.725, 5.868, 3.214], [6.67, 12.777, 12.469], [12.275, 4.645, 8.693], [12.398, 4.051, 10.947]], "Te": [[8.178, 4.082, 10.257], [10.342, 4.665, 4.338], [11.775, 8.272, 2.678], [12.975, 10.934, 8.293], [7.688, 7.548, 3.405], [6.265, 3.487, 2.498], [7.416, 12.519, 1.669], [11.937, 9.393, 12.05], [4.234, 11.511, 7.458], [3.709, 0.428, 3.009], [1.569, 8.893, 5.718], [2.289, 8.331, 9.408], [11.341, 2.292, 8.151], [7.552, 11.296, 5.144], [2.107, 8.492, 13.19], [9.675, 0.824, 5.125], [5.284, 2.614, 6.7], [11.355, 11.773, 2.177], [2.705, 11.788, 11.356], [4.407, 10.086, 2.845], [4.962, 5.686, 10.49], [8.008, 7.734, 11.469], [12.913, 2.394, 1.729], [7.238, 6.115, 7.263]]}}, "structure_relaxed_by_dft": {"cubic_cell_side_angstrom": 13.213, "positions_angstrom": {"Ge": [[11.259, 10.616, 6.175], [6.227, 9.101, 10.152], [4.197, 3.301, 9.134], [2.501, 6.553, 11.904], [8.568, 13.105, 10.991], [2.213, 7.086, 4.146], [1.991, 3.898, 0.663], [3.497, 3.533, 5.293], [12.28, 8.548, 5.33], [6.768, 12.093, 7.913], [3.597, 2.984, 2.748], [5.796, 9.182, 5.101], [7.587, 0.983, 9.015], [10.32, 3.276, 11.58], [4.043, 5.932, 5.275], [8.758, 7.581, 5.905], [3.65, 0.086, 9.442], [10.979, 6.565, 6.019], [9.0, 9.838, 6.782], [2.094, 1.95, 8.871], [8.701, 2.863, 7.711], [9.573, 9.572, 12.594], [0.606, 1.995, 10.886], [1.47, 2.905, 6.65], [6.181, 0.85, 3.713]], "S": [[10.906, 6.109, 8.226], [4.66, 6.489, 1.607], [0.871, 4.973, 7.464], [2.388, 2.299, 12.289], [0.164, 13.186, 4.9], [0.818, 5.344, 3.752], [5.609, 1.541, 12.248], [12.965, 5.564, 12.294], [9.883, 4.509, 0.274]], "Sb": [[5.198, 10.652, 12.172], [9.947, 1.228, 1.489], [0.65, 12.481, 0.5], [12.462, 2.253, 5.261]], "Si": [[11.919, 4.72, 0.825], [5.492, 1.525, 10.096], [10.374, 0.951, 12.144], [11.445, 12.374, 4.5], [5.11, 7.454, 6.809], [7.948, 10.246, 8.91], [11.743, 11.226, 10.263], [4.391, 7.768, 9.069], [12.486, 13.157, 11.609], [9.432, 10.968, 10.556], [12.199, 5.947, 2.799], [3.245, 8.004, 2.214], [5.603, 5.843, 3.434], [6.653, 12.891, 12.4], [12.323, 4.552, 8.568], [12.474, 4.018, 10.853]], "Te": [[8.36, 4.066, 10.156], [10.411, 4.758, 4.216], [11.798, 8.437, 2.768], [12.825, 11.606, 8.003], [7.525, 7.681, 3.577], [6.313, 3.569, 2.51], [7.495, 12.735, 1.601], [11.992, 8.971, 11.308], [4.242, 11.587, 7.594], [3.676, 0.39, 2.986], [1.525, 8.775, 5.958], [1.995, 8.063, 9.682], [11.457, 2.171, 8.065], [7.397, 11.429, 5.341], [1.946, 8.708, 0.25], [9.565, 0.72, 5.035], [5.404, 2.639, 6.84], [11.306, 11.934, 1.921], [2.725, 11.782, 11.351], [4.292, 10.084, 3.166], [5.044, 5.587, 10.248], [7.604, 7.809, 11.958], [12.908, 2.514, 1.611], [7.27, 6.346, 7.571]]}}, "run_times": ["a learned potential's quench at 0.5 K/ps in LAMMPS, 4 melts to a run, 4 runs (400 atoms): 4,825 to 5,017 s each on 4 vCPUs (Intel Xeon).", "a learned potential's quench of 6 small cells in LAMMPS (81 atoms): 251 s on 4 vCPUs (AMD EPYC).", "r²SCAN-D3 relaxation, 6 runs (78 to 81 atoms): 132 to 422 s each on 16 vCPUs (AMD EPYC, Intel Xeon).", "r²SCAN-D3 single point, 6 runs (78 to 81 atoms): 6 to 15 s each on 16 vCPUs (AMD EPYC, Intel Xeon).", "HSE06 single point, 6 runs (78 to 81 atoms): 20 to 51 s each on 16 vCPUs (AMD EPYC, Intel Xeon)."]}